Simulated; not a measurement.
{"series": "Thermal ALD from Ru(acac)3 and AlH3(N(CH3)3)", "what_changes": "the film or its face", "about": "These values are gathered from the members' own records, and the series may have further members that aren't given here. A pair of members is compared in the methods that have both. The methods disagree on it if two put it in opposite orders, each by more than any stated margin, and it's otherwise too close to tell if one is within that margin. Signs are counted likewise. A percentage is null where the mean size is within the margin. Agreement between methods doesn't show that they're right.", "quantities": [{"quantity": "the lowest temperature at which one dose of the precursor by itself leaves a C atom a nm² in broken ligands, in K", "methods_and_checks": ["Our own mean-field simulations of thermal ALD on one face of the film, every 25 °C from 50 to 650 °C, with rate constants from plane-wave DFT: rev-vdW-DF2's structures and vibrations, and each functional's single points. Doses are 10 Pa of the precursor for 2 s and 100 Pa of each co-reactant for 10 s. optB88-vdW is close kin to rev-vdW-DF2, and RPBE has no dispersion, which can give a molecule a false barrier to landing. The model has only the film's own surface and buries free carbon only where a quantity says so, so it can miss the decomposition that ends a real window. It assumes that by-products never return, so that an uphill cycle can run, that a dose of Si or B limits itself, and that just one layer of a compound film can react in a cycle, and mixes freely. It also assumes that H and a co-reactant's own species don't crowd the precursor's, though in DFT's layers they do. Many windows rest on that, so a note gives rev-vdW-DF2's value with shared crowding where it differs. Each cycle has its own list of steps, whose choice can change a carbon-bearing precursor's growth hundreds of times, and decide whether there is any. A full layer can jam, since a step's products need their whole size in it, which can give a false lack of growth. Growth can be very sensitive to those sizes: making one residue 7% smaller cut one cycle's a hundredfold, and giving fragments that differ only in H their own sizes, in place of one, moved some onsets by over 200 K, in several functionals alike. Growth counts as the film's where it's near its composition, the precursor doesn't go on depositing with its residues, and no one foreign solid stays favoured, with over one atom a nm² of its foreign elements on the face, through all the doses (in unlimited growth, the precursor's) of the last cycle, or of most of the last ones where they swing. One usually is after some dose, so a real film may be impure. Growth doesn't count as self-limited where a longer dose of the precursor, or of a co-reactant with Al or Zn, was found to raise the deposit steeply, to several layers. All four functionals put every checked deposition from a halide, a carbonyl or RuO4 too far uphill, by about half of its enthalpy's mean size, so a lack of growth, or etching, may be false even where they agree. This model missed our pass mark against published processes (70% of each outcome right, and temperatures within 50 K, better than guessing their median and 75% in order). So did an earlier version, whose cases guided its changes. It ran at its own doses, on flat faces, and is fitted to no case, but wasn't built blind to any. Growth counted, self-limited or not, at any temperature that the paper tried, unless one foreign solid stayed favoured. The figures are rev-vdW-DF2's. Its new cases are too few for a pass. Of 6 processes that grew the metal, it grew it in 3, but all of those are just old cases with one more dose. In 6 that grew an oxide or a nitride, it grew no metal, but nothing else either. For 7 precursors, its temperatures of decomposition were a mean 219 K from the published ones (42% of the absolute temperature; +162 K with its sign), or 120 K (23%; +40 K) if their carbon can become graphite, against 85 K for guessing their median. Many of the published ones are only upper bounds, and one is disputed. On the old cases, which are no test of the changes, it grew the metal in 19 of the 24 that did (RPBE in 4, and rev-vdW-DF2 in 2 if every adsorbate crowds every other), and wrongly in 3 of the 11 that didn't. It was off by 78 K (16%; +58 K) in 18 lowest reported temperatures of growth, against 47 K for guessing, and by 267 K (50%; +255 K) in 8 of decomposition, or 126 K (24%; +37 K) with graphite, against 86 K. Temperatures outside 50 to 650 °C count as those ends, and without graphite 9 of the 15 precursors didn't decompose below 650 °C. Most of the processes that grew the metal burn the ligands of Ru, Rh or Ir, and none confirms the model's growth from a chloride, or of a silicide or an aluminide. The model also missed our pass mark on published processes for Co, Cu, Ni, Pt, W and four nitrides, with no silicide or aluminide among them. They were listed beforehand, but the model was then changed after runs on closely related cycles, and a few weren't calculated. In rev-vdW-DF2 it grew the metal in 13 of 15 that did (7 if every adsorbate crowds every other, and 4 in RPBE), though two of those were only a Cu precursor's own decomposition. The count stayed at 13 until more of nitrogen's steps were added, which made it 14, but that came after these results had been seen, so the gain is no test. It grew the metal in just 2 of 12 more that had been set aside as poorer tests. It grew a conducting nitride in 2 of 10 that did, and only from 450 °C. Of 28 that gave an oxide, another nitride or nothing, it wrongly grew the conductor in 11 (4 with that crowding), and nothing in 14. With O₂ or O₃ as the only co-reactant, all 12 processes of Co, Cu, Ni and W really gave oxides, but it gave the metal in 7. It was off by a mean 122 K (23% of the absolute temperature; +89 K with its sign) in 11 lowest reported temperatures of growth, most of all on the nitrides, against 79 K for guessing their median. In 11 temperatures of decomposition, many only bounds and none on Cu or Ni, it was off by 264 K (51%; +264 K), or 135 K (26%; +84 K) with graphite, against 66 K. Those figures count as 650 °C the 2 that didn't grow below that, and the 7 that didn't decompose (1 with graphite)."], "members": [{"member": "Ru(0001)", "note": "None up to 923 K in RPBE. Perhaps lower in rev-vdW-DF2, r²SCAN+rVV10 and optB88-vdW. The precursor's carbon has no sink in the model's main runs, so any that stays shuts the face, and limits the growth by assumption. A lack of deposition by the precursor alone, or a window's upper end, is therefore no sign that it's stable. In the other limit, if its carbon can also become graphite with no barrier, which may be too easy, the precursor alone first goes on depositing at 175 °C in rev-vdW-DF2. Only bare C atoms and chains become graphite, so any other fragments can jam the face, and delay that by over 100 K.", "rev-vdW-DF2": 323.0, "r²SCAN+rVV10": 323.0, "optB88-vdW": 323.0}, {"member": "RuAl(100)", "note": "Perhaps lower in rev-vdW-DF2, r²SCAN+rVV10 and optB88-vdW. The precursor's carbon has no sink in the model's main runs, so any that stays shuts the face, and limits the growth by assumption. A lack of deposition by the precursor alone, or a window's upper end, is therefore no sign that it's stable. In the other limit, if its carbon can also become graphite with no barrier, which may be too easy, the precursor alone still stops up to 650 °C in rev-vdW-DF2. Other residues, or fragments that don't reach bare C, can still shut the face, so that is no sign of stability either. Near or below the simulated amounts of O*, DFT's layers rebuild the face or react, so their saturation is unsure, and a real face may go on reacting.", "rev-vdW-DF2": 323.0, "r²SCAN+rVV10": 323.0, "optB88-vdW": 323.0, "RPBE": 348.0}, {"member": "RuAl(110)", "note": "None up to 923 K in RPBE. Perhaps lower in rev-vdW-DF2, r²SCAN+rVV10 and optB88-vdW. As the precursor lands, a ligand already lets go of much of its hold on the metal, so its binding includes that, and its first barriers aren't those of the whole molecule. Whether a search finds such a form is partly chance, and can make similar precursors' binding differ by over 2 eV. The precursor's carbon has no sink in the model's main runs, so any that stays shuts the face, and limits the growth by assumption. A lack of deposition by the precursor alone, or a window's upper end, is therefore no sign that it's stable. In the other limit, if its carbon can also become graphite with no barrier, which may be too easy, the precursor alone first goes on depositing at 500 °C in rev-vdW-DF2. Only bare C atoms and chains become graphite, so any other fragments can jam the face, and delay that by over 100 K.", "rev-vdW-DF2": 323.0, "r²SCAN+rVV10": 323.0, "optB88-vdW": 323.0}], "agreement": {"margin": 25.0, "all methods but RPBE": {"on_each_member's_sign": {"agree": 3, "disagree": 0}, "on_each_pair's_order": {"agree": 0, "disagree": 0, "too_close_to_tell": 3}}, "all methods": {"on_each_member's_sign": {"agree": 3, "disagree": 0}, "on_each_pair's_order": {"agree": 0, "disagree": 0, "too_close_to_tell": 3}}, "r²SCAN+rVV10 against rev-vdW-DF2": {"on_each_member's_sign": {"agree": 3, "disagree": 0}, "on_each_pair's_order": {"agree": 0, "disagree": 0, "too_close_to_tell": 3}, "mean_difference": 0.0, "mean_absolute_difference_as_percent_of_the_mean_size": 0.0, "mean_absolute_difference_in_changes_between_members_as_percent_of_their_mean_size": null}, "optB88-vdW against rev-vdW-DF2": {"on_each_member's_sign": {"agree": 3, "disagree": 0}, "on_each_pair's_order": {"agree": 0, "disagree": 0, "too_close_to_tell": 3}, "mean_difference": 0.0, "mean_absolute_difference_as_percent_of_the_mean_size": 0.0, "mean_absolute_difference_in_changes_between_members_as_percent_of_their_mean_size": null}}}, {"quantity": "the lowest temperature at which the precursor by itself goes on depositing if its carbon can also become graphite with no barrier, in K", "methods_and_checks": ["Our own mean-field simulations of thermal ALD on one face of the film, every 25 °C from 50 to 650 °C, with rate constants from plane-wave DFT: rev-vdW-DF2's structures and vibrations, and each functional's single points. Doses are 10 Pa of the precursor for 2 s and 100 Pa of each co-reactant for 10 s. optB88-vdW is close kin to rev-vdW-DF2, and RPBE has no dispersion, which can give a molecule a false barrier to landing. The model has only the film's own surface and buries free carbon only where a quantity says so, so it can miss the decomposition that ends a real window. It assumes that by-products never return, so that an uphill cycle can run, that a dose of Si or B limits itself, and that just one layer of a compound film can react in a cycle, and mixes freely. It also assumes that H and a co-reactant's own species don't crowd the precursor's, though in DFT's layers they do. Many windows rest on that, so a note gives rev-vdW-DF2's value with shared crowding where it differs. Each cycle has its own list of steps, whose choice can change a carbon-bearing precursor's growth hundreds of times, and decide whether there is any. A full layer can jam, since a step's products need their whole size in it, which can give a false lack of growth. Growth can be very sensitive to those sizes: making one residue 7% smaller cut one cycle's a hundredfold, and giving fragments that differ only in H their own sizes, in place of one, moved some onsets by over 200 K, in several functionals alike. Growth counts as the film's where it's near its composition, the precursor doesn't go on depositing with its residues, and no one foreign solid stays favoured, with over one atom a nm² of its foreign elements on the face, through all the doses (in unlimited growth, the precursor's) of the last cycle, or of most of the last ones where they swing. One usually is after some dose, so a real film may be impure. Growth doesn't count as self-limited where a longer dose of the precursor, or of a co-reactant with Al or Zn, was found to raise the deposit steeply, to several layers. All four functionals put every checked deposition from a halide, a carbonyl or RuO4 too far uphill, by about half of its enthalpy's mean size, so a lack of growth, or etching, may be false even where they agree. This model missed our pass mark against published processes (70% of each outcome right, and temperatures within 50 K, better than guessing their median and 75% in order). So did an earlier version, whose cases guided its changes. It ran at its own doses, on flat faces, and is fitted to no case, but wasn't built blind to any. Growth counted, self-limited or not, at any temperature that the paper tried, unless one foreign solid stayed favoured. The figures are rev-vdW-DF2's. Its new cases are too few for a pass. Of 6 processes that grew the metal, it grew it in 3, but all of those are just old cases with one more dose. In 6 that grew an oxide or a nitride, it grew no metal, but nothing else either. For 7 precursors, its temperatures of decomposition were a mean 219 K from the published ones (42% of the absolute temperature; +162 K with its sign), or 120 K (23%; +40 K) if their carbon can become graphite, against 85 K for guessing their median. Many of the published ones are only upper bounds, and one is disputed. On the old cases, which are no test of the changes, it grew the metal in 19 of the 24 that did (RPBE in 4, and rev-vdW-DF2 in 2 if every adsorbate crowds every other), and wrongly in 3 of the 11 that didn't. It was off by 78 K (16%; +58 K) in 18 lowest reported temperatures of growth, against 47 K for guessing, and by 267 K (50%; +255 K) in 8 of decomposition, or 126 K (24%; +37 K) with graphite, against 86 K. Temperatures outside 50 to 650 °C count as those ends, and without graphite 9 of the 15 precursors didn't decompose below 650 °C. Most of the processes that grew the metal burn the ligands of Ru, Rh or Ir, and none confirms the model's growth from a chloride, or of a silicide or an aluminide. The model also missed our pass mark on published processes for Co, Cu, Ni, Pt, W and four nitrides, with no silicide or aluminide among them. They were listed beforehand, but the model was then changed after runs on closely related cycles, and a few weren't calculated. In rev-vdW-DF2 it grew the metal in 13 of 15 that did (7 if every adsorbate crowds every other, and 4 in RPBE), though two of those were only a Cu precursor's own decomposition. The count stayed at 13 until more of nitrogen's steps were added, which made it 14, but that came after these results had been seen, so the gain is no test. It grew the metal in just 2 of 12 more that had been set aside as poorer tests. It grew a conducting nitride in 2 of 10 that did, and only from 450 °C. Of 28 that gave an oxide, another nitride or nothing, it wrongly grew the conductor in 11 (4 with that crowding), and nothing in 14. With O₂ or O₃ as the only co-reactant, all 12 processes of Co, Cu, Ni and W really gave oxides, but it gave the metal in 7. It was off by a mean 122 K (23% of the absolute temperature; +89 K with its sign) in 11 lowest reported temperatures of growth, most of all on the nitrides, against 79 K for guessing their median. In 11 temperatures of decomposition, many only bounds and none on Cu or Ni, it was off by 264 K (51%; +264 K), or 135 K (26%; +84 K) with graphite, against 66 K. Those figures count as 650 °C the 2 that didn't grow below that, and the 7 that didn't decompose (1 with graphite)."], "members": [{"member": "Ru(0001)", "note": "No temperature can be given in RPBE. The precursor's carbon has no sink in the model's main runs, so any that stays shuts the face, and limits the growth by assumption. A lack of deposition by the precursor alone, or a window's upper end, is therefore no sign that it's stable. In the other limit, if its carbon can also become graphite with no barrier, which may be too easy, the precursor alone first goes on depositing at 175 °C in rev-vdW-DF2. Only bare C atoms and chains become graphite, so any other fragments can jam the face, and delay that by over 100 K.", "rev-vdW-DF2": 448.0, "r²SCAN+rVV10": 498.0, "optB88-vdW": 448.0}, {"member": "RuAl(100)", "note": "No temperature can be given in rev-vdW-DF2, r²SCAN+rVV10, optB88-vdW and RPBE. With shared crowding, 923 K. The precursor's carbon has no sink in the model's main runs, so any that stays shuts the face, and limits the growth by assumption. A lack of deposition by the precursor alone, or a window's upper end, is therefore no sign that it's stable. In the other limit, if its carbon can also become graphite with no barrier, which may be too easy, the precursor alone still stops up to 650 °C in rev-vdW-DF2. Other residues, or fragments that don't reach bare C, can still shut the face, so that is no sign of stability either. Near or below the simulated amounts of O*, DFT's layers rebuild the face or react, so their saturation is unsure, and a real face may go on reacting."}, {"member": "RuAl(110)", "note": "No temperature can be given in RPBE. With shared crowding, 723 K. As the precursor lands, a ligand already lets go of much of its hold on the metal, so its binding includes that, and its first barriers aren't those of the whole molecule. Whether a search finds such a form is partly chance, and can make similar precursors' binding differ by over 2 eV. The precursor's carbon has no sink in the model's main runs, so any that stays shuts the face, and limits the growth by assumption. A lack of deposition by the precursor alone, or a window's upper end, is therefore no sign that it's stable. In the other limit, if its carbon can also become graphite with no barrier, which may be too easy, the precursor alone first goes on depositing at 500 °C in rev-vdW-DF2. Only bare C atoms and chains become graphite, so any other fragments can jam the face, and delay that by over 100 K.", "rev-vdW-DF2": 773.0, "r²SCAN+rVV10": 748.0, "optB88-vdW": 798.0}], "agreement": {"margin": 25.0, "all methods": {"on_each_member's_sign": {"agree": 2, "disagree": 0}, "on_each_pair's_order": {"agree": 1, "disagree": 0}}, "r²SCAN+rVV10 against rev-vdW-DF2": {"on_each_member's_sign": {"agree": 2, "disagree": 0}, "on_each_pair's_order": {"agree": 1, "disagree": 0}, "mean_difference": 12.5, "mean_absolute_difference_as_percent_of_the_mean_size": 6.1, "mean_absolute_difference_in_changes_between_members_as_percent_of_their_mean_size": 23.1}, "optB88-vdW against rev-vdW-DF2": {"on_each_member's_sign": {"agree": 2, "disagree": 0}, "on_each_pair's_order": {"agree": 1, "disagree": 0}, "mean_difference": 12.5, "mean_absolute_difference_as_percent_of_the_mean_size": 2.0, "mean_absolute_difference_in_changes_between_members_as_percent_of_their_mean_size": 7.7}}}, {"quantity": "the width of the film's window of self-limited growth up to 400 °C, in K (25 for each temperature in it)", "methods_and_checks": ["Our own mean-field simulations of thermal ALD on one face of the film, every 25 °C from 50 to 650 °C, with rate constants from plane-wave DFT: rev-vdW-DF2's structures and vibrations, and each functional's single points. Doses are 10 Pa of the precursor for 2 s and 100 Pa of each co-reactant for 10 s. optB88-vdW is close kin to rev-vdW-DF2, and RPBE has no dispersion, which can give a molecule a false barrier to landing. The model has only the film's own surface and buries free carbon only where a quantity says so, so it can miss the decomposition that ends a real window. It assumes that by-products never return, so that an uphill cycle can run, that a dose of Si or B limits itself, and that just one layer of a compound film can react in a cycle, and mixes freely. It also assumes that H and a co-reactant's own species don't crowd the precursor's, though in DFT's layers they do. Many windows rest on that, so a note gives rev-vdW-DF2's value with shared crowding where it differs. Each cycle has its own list of steps, whose choice can change a carbon-bearing precursor's growth hundreds of times, and decide whether there is any. A full layer can jam, since a step's products need their whole size in it, which can give a false lack of growth. Growth can be very sensitive to those sizes: making one residue 7% smaller cut one cycle's a hundredfold, and giving fragments that differ only in H their own sizes, in place of one, moved some onsets by over 200 K, in several functionals alike. Growth counts as the film's where it's near its composition, the precursor doesn't go on depositing with its residues, and no one foreign solid stays favoured, with over one atom a nm² of its foreign elements on the face, through all the doses (in unlimited growth, the precursor's) of the last cycle, or of most of the last ones where they swing. One usually is after some dose, so a real film may be impure. Growth doesn't count as self-limited where a longer dose of the precursor, or of a co-reactant with Al or Zn, was found to raise the deposit steeply, to several layers. All four functionals put every checked deposition from a halide, a carbonyl or RuO4 too far uphill, by about half of its enthalpy's mean size, so a lack of growth, or etching, may be false even where they agree. This model missed our pass mark against published processes (70% of each outcome right, and temperatures within 50 K, better than guessing their median and 75% in order). So did an earlier version, whose cases guided its changes. It ran at its own doses, on flat faces, and is fitted to no case, but wasn't built blind to any. Growth counted, self-limited or not, at any temperature that the paper tried, unless one foreign solid stayed favoured. The figures are rev-vdW-DF2's. Its new cases are too few for a pass. Of 6 processes that grew the metal, it grew it in 3, but all of those are just old cases with one more dose. In 6 that grew an oxide or a nitride, it grew no metal, but nothing else either. For 7 precursors, its temperatures of decomposition were a mean 219 K from the published ones (42% of the absolute temperature; +162 K with its sign), or 120 K (23%; +40 K) if their carbon can become graphite, against 85 K for guessing their median. Many of the published ones are only upper bounds, and one is disputed. On the old cases, which are no test of the changes, it grew the metal in 19 of the 24 that did (RPBE in 4, and rev-vdW-DF2 in 2 if every adsorbate crowds every other), and wrongly in 3 of the 11 that didn't. It was off by 78 K (16%; +58 K) in 18 lowest reported temperatures of growth, against 47 K for guessing, and by 267 K (50%; +255 K) in 8 of decomposition, or 126 K (24%; +37 K) with graphite, against 86 K. Temperatures outside 50 to 650 °C count as those ends, and without graphite 9 of the 15 precursors didn't decompose below 650 °C. Most of the processes that grew the metal burn the ligands of Ru, Rh or Ir, and none confirms the model's growth from a chloride, or of a silicide or an aluminide. The model also missed our pass mark on published processes for Co, Cu, Ni, Pt, W and four nitrides, with no silicide or aluminide among them. They were listed beforehand, but the model was then changed after runs on closely related cycles, and a few weren't calculated. In rev-vdW-DF2 it grew the metal in 13 of 15 that did (7 if every adsorbate crowds every other, and 4 in RPBE), though two of those were only a Cu precursor's own decomposition. The count stayed at 13 until more of nitrogen's steps were added, which made it 14, but that came after these results had been seen, so the gain is no test. It grew the metal in just 2 of 12 more that had been set aside as poorer tests. It grew a conducting nitride in 2 of 10 that did, and only from 450 °C. Of 28 that gave an oxide, another nitride or nothing, it wrongly grew the conductor in 11 (4 with that crowding), and nothing in 14. With O₂ or O₃ as the only co-reactant, all 12 processes of Co, Cu, Ni and W really gave oxides, but it gave the metal in 7. It was off by a mean 122 K (23% of the absolute temperature; +89 K with its sign) in 11 lowest reported temperatures of growth, most of all on the nitrides, against 79 K for guessing their median. In 11 temperatures of decomposition, many only bounds and none on Cu or Ni, it was off by 264 K (51%; +264 K), or 135 K (26%; +84 K) with graphite, against 66 K. Those figures count as 650 °C the 2 that didn't grow below that, and the 7 that didn't decompose (1 with graphite)."], "members": [{"member": "Ru(0001)", "note": "The precursor's carbon has no sink in the model's main runs, so any that stays shuts the face, and limits the growth by assumption. A lack of deposition by the precursor alone, or a window's upper end, is therefore no sign that it's stable. In the other limit, if its carbon can also become graphite with no barrier, which may be too easy, the precursor alone first goes on depositing at 175 °C in rev-vdW-DF2. Only bare C atoms and chains become graphite, so any other fragments can jam the face, and delay that by over 100 K.", "rev-vdW-DF2": 0.0, "r²SCAN+rVV10": 0.0, "optB88-vdW": 0.0, "RPBE": 0.0}, {"member": "RuAl(100)", "note": "The precursor's carbon has no sink in the model's main runs, so any that stays shuts the face, and limits the growth by assumption. A lack of deposition by the precursor alone, or a window's upper end, is therefore no sign that it's stable. In the other limit, if its carbon can also become graphite with no barrier, which may be too easy, the precursor alone still stops up to 650 °C in rev-vdW-DF2. Other residues, or fragments that don't reach bare C, can still shut the face, so that is no sign of stability either. No calculated solid limits how fast AlH3 can leave, so that volatility is assumed. At 125 to 150 and 225 °C in rev-vdW-DF2 the cycles don't settle, but swing, and their mean is given. Such swings need the model's uniform layer, and may not be real. In rev-vdW-DF2 at 250 to 400 °C a dose converts or removes nearly all of the main solid in the one layer within reach, so with a deeper reach it might go on. Near or below the simulated amounts of O*, DFT's layers rebuild the face or react, so their saturation is unsure, and a real face may go on reacting.", "rev-vdW-DF2": 0.0, "r²SCAN+rVV10": 0.0, "optB88-vdW": 0.0, "RPBE": 0.0}, {"member": "RuAl(110)", "note": "As the precursor lands, a ligand already lets go of much of its hold on the metal, so its binding includes that, and its first barriers aren't those of the whole molecule. Whether a search finds such a form is partly chance, and can make similar precursors' binding differ by over 2 eV. The precursor's carbon has no sink in the model's main runs, so any that stays shuts the face, and limits the growth by assumption. A lack of deposition by the precursor alone, or a window's upper end, is therefore no sign that it's stable. In the other limit, if its carbon can also become graphite with no barrier, which may be too easy, the precursor alone first goes on depositing at 500 °C in rev-vdW-DF2. Only bare C atoms and chains become graphite, so any other fragments can jam the face, and delay that by over 100 K.", "rev-vdW-DF2": 0.0, "r²SCAN+rVV10": 0.0, "optB88-vdW": 0.0, "RPBE": 0.0}], "agreement": {"margin": 25.0, "all methods but RPBE": {"on_each_member's_sign": {"agree": 0, "disagree": 0, "too_close_to_tell": 3}, "on_each_pair's_order": {"agree": 0, "disagree": 0, "too_close_to_tell": 3}}, "all methods": {"on_each_member's_sign": {"agree": 0, "disagree": 0, "too_close_to_tell": 3}, "on_each_pair's_order": {"agree": 0, "disagree": 0, "too_close_to_tell": 3}}, "r²SCAN+rVV10 against rev-vdW-DF2": {"on_each_member's_sign": {"agree": 0, "disagree": 0, "too_close_to_tell": 3}, "on_each_pair's_order": {"agree": 0, "disagree": 0, "too_close_to_tell": 3}, "mean_difference": 0.0, "mean_absolute_difference_as_percent_of_the_mean_size": null, "mean_absolute_difference_in_changes_between_members_as_percent_of_their_mean_size": null}, "optB88-vdW against rev-vdW-DF2": {"on_each_member's_sign": {"agree": 0, "disagree": 0, "too_close_to_tell": 3}, "on_each_pair's_order": {"agree": 0, "disagree": 0, "too_close_to_tell": 3}, "mean_difference": 0.0, "mean_absolute_difference_as_percent_of_the_mean_size": null, "mean_absolute_difference_in_changes_between_members_as_percent_of_their_mean_size": null}, "RPBE against rev-vdW-DF2": {"on_each_member's_sign": {"agree": 0, "disagree": 0, "too_close_to_tell": 3}, "on_each_pair's_order": {"agree": 0, "disagree": 0, "too_close_to_tell": 3}, "mean_difference": 0.0, "mean_absolute_difference_as_percent_of_the_mean_size": null, "mean_absolute_difference_in_changes_between_members_as_percent_of_their_mean_size": null}}}]}